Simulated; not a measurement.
{"title": "Electromigration barriers: the divacancy in Ni5Al3", "crystal": {"formula": "Ni5Al3", "structure": "space group Cmmm", "space group": "Cmmm (65)", "r²SCAN conventional cell's edges in Å, and its angles": [6.577, 7.402, 3.728, 90.0, 90.0, 90.0]}, "method": "Plane-wave PAW DFT in our DFT code, in a periodic cell of 128 sites, at the perfect crystal's lattice at 0 K, with no spin–orbit coupling or zero-point energy. The learned potential PET-MAD proposed the starting structures, and gives none of the values. Structures and vibrations are r²SCAN's, without spin, with 0.25 eV of Gaussian smearing and k-points about 0.25 Å⁻¹ apart. Energies are single points on an interpolated mesh that is three times as fine, extrapolated from 0.15 eV of smearing to none, each with a search for lower electronic and magnetic states at 0.32 Å⁻¹. PBEsol and RPBE take those structures, scaled to their own volumes of the crystal. The smooth cutoff's middle is 480 eV in r²SCAN and 360 eV in the others. Each energy is corrected to zero pressure, by r²SCAN's stress and bulk modulus. The vibrations of form 2, form 3, form 4, form 5, the saddle of hop 6 and the saddle of hop 7 were run separately, in 102 minutes on an H100, and aren't among its listed runs.", "lab_check": "This method missed its lab check. The main method differed from the measured values of 12 energies of vacancies' formation and migration by 12% on average; 5 elements' activation energies of self-diffusion by 3% on average; 5 elements' diffusion coefficients at high temperatures by a factor of 6.9 on average (all too low); 7 tracers' activation energies in compounds by 27% on average (5 too high); and 4 tracers' diffusion coefficients in compounds by a factor of 110 on average (all too low). Those are in Al, Co, Cu, Mo, MoSi2, Ni2Si, Ni3Al, NiAl, TiAl and W, and we found no firm value for Ru, Rh or Ir. Only the compounds' tracers were outside our limits. Compounds were taken as exactly stoichiometric, though a slight excess of one element can move their energies by more than these misses.", "our_tests": "In r²SCAN, in five or six crystals of high symmetry, cells of over twice the size moved 24 single defects' formation energies by 2% on average (0.13 eV at most), and 10 vacancies' barriers by 2% (0.08 eV). One of those cells' 9 searches for an interstitial missed its lowest form, by 0.2 eV. Denser k-points moved such energies by under 1% on average, and prefactors by up to threefold. A second search, on another potential, repeated 20 of 20 defects' barriers, and VASP's single points differed on 13 by under 1% on average (0.04 eV at most). A search can still miss a lower form or route. ", "about": "As this defect travels it carries 1 Al atom the other way and 1 Ni atom the other way. A migration barrier is the highest saddle of the lowest route found on which the defect advances without end, over the lowest form that has the same atoms, which needn't lie on that route. How much it carries depends on its number too, so the activation energy adds its formation energy, with atoms taken from or given to the bulk. That is an effective energy at 300 °C, with the chemical potentials that the bulk's single defects set at the exact composition. Rates are from classical harmonic transition-state theory, with the forms in equilibrium with each other, and are poor for barriers under about 0.15 eV. All methods use r²SCAN's vibrations of all the free atoms, in which any mode under 1.0 THz counts as that, but for a saddle's unstable one. Diffusion is that of a walk on the listed hops. A hop with no prefactor of its own takes that of r²SCAN's limiting one, and a form with no vibrations of its own takes the entropy of r²SCAN's lowest. The walk's count of parallel paths can be threefold off. The temperatures stand for a working chip, an accelerated test and the hottest step in making its wiring, at zero pressure. The current's force isn't calculated here. Lengths are in Å, volumes in Å³, charges in e and moments in μB. Bader charges are rough, and are left out where the program found their basins unstable.", "search": {"about": "The potential tried hops of near atoms of either element into an empty site, and of two in a chain where one alone fell back. The defect had to stay within about 5 Å across, with at most three further misplaced atoms or empty sites. It sought no saddle over 7 eV. r²SCAN screened the likely hops by single points, and refined the lowest routes by climbing-image elastic bands.", "on the potential": {"forms": 153, "elastic bands": 812}, "in r²SCAN": {"single points": 46, "relaxations": 14, "elastic bands": 11}}, "effective formation energy of its lowest form, eV": {"r²SCAN": 2.61, "PBEsol": 2.5, "RPBE": 2.27, "spread": "0.34 eV, or 14% of their mean size"}, "binding energy of form 1 against its parts far apart (Al vacancy and Ni vacancy), in eV, positive if bound": {"r²SCAN": -0.01, "PBEsol": -0.01, "RPBE": 0.0}, "supercell": [[-6.5772, 7.4016, -7.4559], [-6.5772, -7.4016, 7.4559], [6.5772, 7.4016, 7.4559]], "perfect crystal, in r²SCAN": {"Al": {"mean Bader charge": 2.01, "mean Bader volume": 5.2}, "Ni": {"mean Bader charge": -1.2, "mean Bader volume": 15.06}}, "forms, with energies over each method's lowest": [{"form": 1, "energy, eV": {"r²SCAN": 0.0, "PBEsol": 0.08, "RPBE": 0.0}, "in r²SCAN": {"parts": [{"part": "Al vacancy", "site's multiplicity and symmetry": "2, mmm", "neighbours": {"Ni": "1 at 2.25, 2 at 2.27, 2 at 2.33, 1 at 2.40, 2 at 2.44", "Al": "2 at 2.74, 1 at 2.77, 1 at 2.80"}, "neighbours in the perfect cell": {"Ni": "4 at 2.38, 4 at 2.48", "Al": "4 at 2.78"}}, {"part": "Ni vacancy", "site's multiplicity and symmetry": "4, 2mm", "neighbours": {"Al": "1 at 2.15, 1 at 2.17, 1 at 2.29, 1 at 2.32, 2 at 2.54", "Ni": "2 at 2.56, 3 at 2.73, 1 at 2.77, 1 at 2.89"}, "neighbours in the perfect cell": {"Al": "2 at 2.38, 2 at 2.44, 2 at 2.54", "Ni": "2 at 2.60, 4 at 2.63, 1 at 2.95"}}], "the parts' distances from each other": [4.52], "structure": {"elements, in order": "Al47Ni79", "positions": [[3.2602, 5.3446, 9.3112], [-3.283, 2.017, 1.8616], [-3.3191, -0.0293, 3.6969], [-3.3155, -2.0744, 5.589], [-3.2848, 2.0553, 5.5905], [-6.7722, -3.7066, 3.8391], [-0.0644, 1.5854, 13.0567], [-6.6182, -1.6153, 5.5924], [-0.2351, 3.661, -0.1123], [-0.0343, 1.6188, 1.855], [-0.0065, 5.7663, 1.8752], [-0.0007, 3.6982, 3.7259], [0.0057, 1.6263, 5.5907], [0.0346, 5.7916, 5.6027], [0.0308, 3.7247, 7.4586], [-0.0182, 1.6316, 9.3127], [-6.5664, -1.6141, 1.8438], [-3.3093, -0.0295, 7.4433], [-3.3181, -2.09, 9.3001], [-3.2778, 2.0453, 9.3027], [3.2787, 7.3789, 3.7641], [3.2812, 5.3628, 5.6281], [-3.1518, 2.0973, -1.8516], [-6.542, 3.7023, -3.7138], [0.0477, 9.0406, 5.6006], [-6.5561, 5.7481, -1.8653], [-6.5109, 3.6766, -0.0156], [-6.5323, 1.6394, 1.8349], [-6.5616, 5.7443, 1.8458], [-9.8823, 0.0275, -0.013], [-3.2766, 5.3568, 9.3036], [-9.8916, 2.0874, 1.8453], [-3.2893, 7.4213, -3.7346], [-3.1282, 5.2773, -1.8645], [-3.2952, 9.4665, -1.864], [-3.2868, 7.4205, 0.0117], [-3.2774, 5.3583, 1.8837], [-3.3155, 9.4837, 1.8867], [-3.3083, 7.4288, 3.7364], [-3.2828, 5.3459, 5.5891], [-9.8883, 2.0731, -1.8688], [-6.578, 3.7023, 3.7247], [-6.5828, 1.6507, 5.5919], [-6.6094, 5.7699, 5.6019], [-0.0276, 11.1294, 0.0046], [0.0259, 9.0582, 1.8824], [-6.5721, 5.7595, -5.5827], [-6.5743, 0.0228, -0.0085], [-4.8404, 1.8294, -0.0198], [1.6669, 5.5809, 7.4617], [-4.718, -0.0056, 1.7614], [-1.8453, -0.0531, 1.8272], [-6.5592, 0.0284, 3.7069], [-4.9196, 1.8598, 3.7272], [-4.9912, -1.8816, 3.7411], [-4.7769, 0.0013, 5.5803], [-1.8205, -0.022, 5.5766], [-3.2095, 3.7047, -3.748], [-8.2093, -1.7694, 3.6671], [-1.6549, 1.7694, 11.1344], [-5.164, -3.7113, 5.6011], [-3.2155, 3.688, 0.0189], [-1.6416, 5.6238, 0.0588], [-1.7106, 1.716, 0.0468], [-1.4859, 3.6968, 1.886], [1.4039, 3.6894, 1.7972], [-3.2755, 3.7025, 3.733], [-1.6309, 5.5742, 3.7446], [-1.6494, 1.8297, 3.7332], [-1.4646, 3.706, 5.599], [1.4778, 3.6992, 5.583], [-3.2755, 3.6967, 7.451], [-1.6472, 5.5704, 7.4443], [-1.6342, 1.835, 7.4445], [-1.467, 3.7066, 9.3014], [1.4214, 3.6988, 9.3894], [0.0031, 7.4284, 0.0147], [-4.9331, 1.8606, 7.4528], [-5.0049, -1.8838, 7.4384], [-4.7559, -0.0091, 9.3279], [-1.8297, -0.0534, 9.2995], [0.0353, 7.4234, 3.7417], [1.7061, 9.27, 3.7487], [1.6437, 5.5433, 3.7286], [1.8826, 7.4203, 5.6988], [4.7117, 7.385, 5.6821], [-3.3053, -3.7023, 3.7408], [-1.6491, -1.8723, 3.7392], [-1.6303, 9.2706, 3.7493], [-8.0441, 3.6958, -1.8589], [-4.9961, 3.7056, -1.8738], [-3.3047, -3.6977, 7.4387], [-1.6341, -1.8788, 7.438], [-8.223, 1.8736, -0.0181], [-8.0418, 3.6946, 1.8404], [-5.0759, 3.7026, 1.8795], [0.0078, -0.0275, 0.014], [-4.9835, -5.5302, 7.4363], [-4.9168, 5.5474, 7.4525], [-11.3409, 0.0093, 1.862], [-8.3934, 0.0514, 1.8328], [0.0025, -0.0219, 3.7296], [1.6277, 1.848, 3.716], [-4.8838, 5.5411, -3.715], [-4.7466, 7.3872, -1.8628], [-1.8172, 7.4165, -1.8635], [0.0086, -0.0228, 7.4483], [1.6348, 1.8508, 7.463], [-4.8776, 5.5373, -0.017], [-4.7721, 7.4086, 1.8675], [-1.8083, 7.451, 1.9012], [-0.0159, -0.0316, 11.1714], [1.5733, 1.8706, 11.2066], [-4.9322, 5.5491, 3.7356], [-4.7817, 7.3974, 5.5883], [-1.8074, 7.4226, 5.5869], [3.271, 3.6978, 3.7209], [-1.6628, -1.8671, 11.1764], [-8.219, 1.861, 3.7094], [-8.0692, 3.7019, 5.5848], [-5.1041, 3.7085, 5.5981], [3.2694, 3.7093, 7.4687], [4.8929, 5.5715, 7.4744], [-1.6496, 9.2684, 0.0152], [-1.4819, 11.1042, 1.8895], [1.4876, 11.1086, 1.8519]]}}}, {"form": 2, "energy, eV": {"r²SCAN": 0.01, "PBEsol": 0.0, "RPBE": 0.06}, "in r²SCAN": {"parts": [{"part": "Ni vacancy", "site's multiplicity and symmetry": "4, 2mm"}, {"part": "Ni vacancy", "site's multiplicity and symmetry": "4, 2mm"}, {"part": "Ni on Al's site", "site's multiplicity and symmetry": "2, mmm"}], "the parts' distances from each other, from an antisite's lattice site": [3.73, 4.52, 4.52], "its vibrations' entropy over form 1's, with thermal expansion, in k": 0.3, "its share of these defects at 300 °C": 0.19}}, {"form": 3, "energy, eV": {"r²SCAN": 0.03, "PBEsol": 0.03, "RPBE": 0.08}, "in r²SCAN": {"parts": [{"part": "Ni vacancy", "site's multiplicity and symmetry": "4, ..2/m"}, {"part": "Ni vacancy", "site's multiplicity and symmetry": "4, 2mm"}, {"part": "Ni on Al's site", "site's multiplicity and symmetry": "2, mmm"}], "the parts' distances from each other, from an antisite's lattice site": [2.63, 4.47, 4.52], "its vibrations' entropy over form 1's, with thermal expansion, in k": 0.1, "its share of these defects at 300 °C": 0.21}}, {"form": 4, "energy, eV": {"r²SCAN": 0.07, "PBEsol": 0.08, "RPBE": 0.09}, "in r²SCAN": {"parts": [{"part": "Ni vacancy", "site's multiplicity and symmetry": "4, ..2/m"}, {"part": "Ni vacancy", "site's multiplicity and symmetry": "4, 2mm"}, {"part": "Ni on Al's site", "site's multiplicity and symmetry": "2, mmm"}], "the parts' distances from each other, from an antisite's lattice site": [2.63, 2.48, 2.38], "its vibrations' entropy over form 1's, with thermal expansion, in k": 0.6, "its share of these defects at 300 °C": 0.14}}, {"form": 5, "energy, eV": {"r²SCAN": 0.1, "PBEsol": 0.1, "RPBE": 0.13}, "in r²SCAN": {"parts": [{"part": "Ni vacancy", "site's multiplicity and symmetry": "4, 2mm"}, {"part": "Ni vacancy", "site's multiplicity and symmetry": "4, ..2/m"}, {"part": "Ni on Al's site", "site's multiplicity and symmetry": "2, mmm"}], "the parts' distances from each other, from an antisite's lattice site": [2.63, 4.52, 2.48], "its vibrations' entropy over form 1's, with thermal expansion, in k": 0.3, "its share of these defects at 300 °C": 0.07}}, {"form": 6, "energy, eV": {"r²SCAN": 0.11, "PBEsol": 0.22, "RPBE": 0.11}, "in r²SCAN": {"parts": [{"part": "Al vacancy", "site's multiplicity and symmetry": "2, mmm"}, {"part": "Ni vacancy", "site's multiplicity and symmetry": "4, 2mm"}], "the parts' distances from each other": [2.38]}}, {"form": 7, "energy, eV": {"r²SCAN": 0.19, "PBEsol": 0.29, "RPBE": 0.17}, "in r²SCAN": {"parts": [{"part": "Al vacancy", "site's multiplicity and symmetry": "2, mmm"}, {"part": "Ni vacancy", "site's multiplicity and symmetry": "4, ..2/m"}], "the parts' distances from each other": [2.48]}}, {"form": 8, "energy, eV": {"r²SCAN": 0.27, "PBEsol": 0.4, "RPBE": 0.29}, "in r²SCAN": {"parts": [{"part": "Al vacancy", "site's multiplicity and symmetry": "4, m2m"}, {"part": "Ni vacancy", "site's multiplicity and symmetry": "4, 2mm"}], "the parts' distances from each other": [2.54]}}, {"form": 9, "energy, eV": {"r²SCAN": 0.29, "PBEsol": 0.29, "RPBE": 0.26}, "in r²SCAN": {"parts": [{"part": "Ni vacancy", "site's multiplicity and symmetry": "4, 2mm"}, {"part": "Ni vacancy", "site's multiplicity and symmetry": "4, 2mm"}, {"part": "Ni on Al's site", "site's multiplicity and symmetry": "2, mmm"}], "the parts' distances from each other, from an antisite's lattice site": [3.73, 2.38, 2.38]}}, {"form": 10, "energy, eV": {"r²SCAN": 0.35, "PBEsol": 0.38, "RPBE": 0.33}, "in r²SCAN": {"parts": [{"part": "Ni vacancy", "site's multiplicity and symmetry": "4, ..2/m"}, {"part": "Ni vacancy", "site's multiplicity and symmetry": "4, 2mm"}, {"part": "Ni on Al's site", "site's multiplicity and symmetry": "2, mmm"}], "the parts' distances from each other, from an antisite's lattice site": [4.08, 2.48, 2.38]}}, {"form": 11, "energy, eV": {"r²SCAN": 0.53, "PBEsol": 0.69, "RPBE": 0.5}, "in r²SCAN": {"parts": [{"part": "Al vacancy", "site's multiplicity and symmetry": "4, m2m"}, {"part": "Ni vacancy", "site's multiplicity and symmetry": "4, ..2/m"}], "the parts' distances from each other": [2.49]}}, {"form": 12, "energy, eV": {"r²SCAN": 0.57, "PBEsol": 0.74, "RPBE": 0.53}, "in r²SCAN": {"parts": [{"part": "Al vacancy", "site's multiplicity and symmetry": "4, m2m"}, {"part": "Ni vacancy", "site's multiplicity and symmetry": "4, 2mm"}], "the parts' distances from each other": [2.44]}}, {"form": 13, "energy, eV": {"r²SCAN": 0.65, "PBEsol": 0.66, "RPBE": 0.59}, "in r²SCAN": {"parts": [{"part": "Ni vacancy", "site's multiplicity and symmetry": "4, ..2/m"}, {"part": "Ni vacancy", "site's multiplicity and symmetry": "4, 2mm"}, {"part": "Ni on Al's site", "site's multiplicity and symmetry": "4, m2m"}], "the parts' distances from each other, from an antisite's lattice site": [2.63, 2.49, 2.44]}}, {"form": 14, "energy, eV": {"r²SCAN": 1.18, "PBEsol": 1.35, "RPBE": 1.11}, "in r²SCAN": {"parts": [{"part": "Al vacancy", "site's multiplicity and symmetry": "4, m2m"}, {"part": "Al vacancy", "site's multiplicity and symmetry": "4, m2m"}, {"part": "Al on Ni's site", "site's multiplicity and symmetry": "4, 2mm"}], "the parts' distances from each other, from an antisite's lattice site": [3.27, 2.44, 2.44], "other atoms far off any site, with that distance": [["Al", 0.74]]}}], "hops, with energies likewise": [{"hop": 1, "from form": 11, "to form": 7, "moves": ["Al goes 2.45 Å along about ⟨01-2⟩, from Al's site to Al's site"], "saddle, eV": {"r²SCAN": 0.8, "PBEsol": 0.85, "RPBE": 0.7}}, {"hop": 2, "from form": 7, "to form": 10, "moves": ["Ni goes 2.15 Å along about ⟨102⟩, from Ni's site to Al's site"], "saddle, eV": {"r²SCAN": 0.87, "PBEsol": 0.84, "RPBE": 0.73}}, {"hop": 3, "from form": 6, "to form": 9, "moves": ["Ni goes 2.13 Å, from Ni's site to Al's site"], "saddle, eV": {"r²SCAN": 0.87, "PBEsol": 0.85, "RPBE": 0.74}}, {"hop": 4, "from form": 13, "to form": 11, "moves": ["Ni goes 2.29 Å along about ⟨110⟩, from Al's site to Ni's site"], "saddle, eV": {"r²SCAN": 1.01, "PBEsol": 1.04, "RPBE": 0.89}}, {"hop": 5, "from form": 6, "to form": 8, "moves": ["Al goes 2.51 Å, from Al's site to Al's site"], "saddle, eV": {"r²SCAN": 1.14, "PBEsol": 1.16, "RPBE": 1.01}, "r²SCAN Vineyard prefactor from form 1, THz": 9.6}, {"hop": 6, "from form": 6, "to form": 10, "moves": ["Ni goes 2.45 Å along about ⟨110⟩, from Ni's site to Al's site"], "saddle, eV": {"r²SCAN": 1.19, "PBEsol": 1.21, "RPBE": 1.03}, "r²SCAN Vineyard prefactor from form 1, THz": 5.7}, {"hop": 7, "from form": 12, "to form": 13, "moves": ["Ni goes 2.35 Å, from Ni's site to Al's site"], "saddle, eV": {"r²SCAN": 1.23, "PBEsol": 1.29, "RPBE": 1.08}, "r²SCAN Vineyard prefactor from form 1, THz": 8.0}, {"hop": 8, "from form": 12, "to form": 14, "moves": ["Al goes 1.83 Å, from Al's site to Ni's site"], "saddle, eV": {"r²SCAN": 1.28, "PBEsol": 1.4, "RPBE": 1.16}, "r²SCAN Vineyard prefactor from form 1, THz": 1.3}, {"hop": 9, "from form": 6, "to form": 12, "moves": ["Al goes 3.79 Å along about ⟨21-2⟩, from Al's site to Al's site"], "saddle, eV": {"r²SCAN": 1.47, "PBEsol": 1.6, "RPBE": 1.31}, "r²SCAN Vineyard prefactor from form 1, THz": 2.7}], "directions": {"along a": {"the hops in one period of r²SCAN's route, each in some orientation and sense": [9, 7, 4, 1, 2, 6], "limiting hop": {"r²SCAN": 9, "PBEsol": 9, "RPBE": 9}, "migration barrier, eV": {"r²SCAN": 1.47, "PBEsol": 1.6, "RPBE": 1.31, "spread": "0.29 eV, or 20% of their mean size"}, "form 1 isn't on this route, whose barrier from its own lowest form is, in eV": {"r²SCAN": 1.36, "PBEsol": 1.38, "RPBE": 1.2}, "activation energy, with its formation, eV": {"r²SCAN": 4.08, "PBEsol": 4.1, "RPBE": 3.58, "spread": "0.52 eV, or 13% of their mean size"}, "r²SCAN migration volume": 3.0, "rates": {"r²SCAN unstable mode, i THz": 3.2, "r²SCAN Vineyard prefactor from form 1, in the fixed cell, THz": 2.7, "prefactor with thermal expansion, as used, THz": 12.0, "prefactor in a method with another limiting hop or lowest form, from r²SCAN's vibrations of those, with thermal expansion, as used, THz": {"PBEsol": 8.7}, "log10 of the passages over one such saddle each way, per second, over the number of defects in the lowest form": {"100 °C": {"r²SCAN": -6.7, "PBEsol": -8.7, "RPBE": -4.6, "spread": 4.1}, "300 °C": {"r²SCAN": 0.2, "PBEsol": -1.1, "RPBE": 1.6, "spread": 2.7}, "400 °C": {"r²SCAN": 2.1, "PBEsol": 1.0, "RPBE": 3.3, "spread": 2.3}}}, "log10 of the defect's own diffusion coefficient at 300 °C, in cm²/s": {"r²SCAN": -15.2, "PBEsol": -16.3, "RPBE": -13.7}, "limiting saddle, in r²SCAN": {"moving atoms": [{"element": "Al", "off the straight line": 0.64, "neighbours": {"Ni": "1 at 2.30, 1 at 2.35, 1 at 2.38, 1 at 2.63, 1 at 2.82", "Al": "1 at 2.59, 1 at 2.64, 2 at 2.77"}}], "structure": {"elements, in order": "Al47Ni79", "positions": [[3.35, 5.213, 9.3024], [-3.2363, 2.1691, 1.8461], [-3.3278, -0.003, 3.64], [-3.3245, -2.0707, 5.5513], [-3.3001, 2.0675, 5.5778], [-6.5738, -3.666, 3.6615], [-0.0227, 1.6223, 13.0457], [-6.5476, -1.6425, 5.5446], [-0.0118, 3.679, -0.0179], [-0.0436, 1.622, 1.8485], [0.0318, 5.7667, 1.8677], [0.0051, 3.6894, 3.7374], [-0.0239, 1.6234, 5.5894], [0.0247, 5.7595, 5.6306], [-0.0318, 3.7094, 7.5048], [-0.0262, 1.6312, 9.3216], [-4.4925, -0.0449, 1.1279], [-3.3127, -0.0028, 7.4438], [-3.3092, -2.0689, 9.3281], [-3.3032, 2.057, 9.3289], [3.2703, 7.399, 3.8046], [3.2706, 5.3412, 5.643], [-3.2911, 2.0523, -1.8309], [-6.573, 3.6995, -3.72], [0.0263, 9.0222, 5.6243], [-6.6021, 5.7744, -1.873], [-6.6029, 3.7322, -0.0041], [-6.5664, 1.6594, 1.8447], [-6.6024, 5.7765, 1.8657], [-9.8464, -0.0087, 0.0158], [-3.2864, 5.3468, 9.3209], [-9.8534, 2.0385, 1.8645], [-3.2715, 7.3936, -3.7457], [-3.2586, 5.3579, -1.9004], [-3.2781, 9.4337, -1.8822], [-3.2777, 7.3965, -0.0133], [-3.2751, 5.3487, 1.8593], [-3.2742, 9.4348, 1.8593], [-3.2849, 7.3967, 3.7243], [-3.2653, 5.3502, 5.6159], [-9.867, 2.0441, -1.863], [-6.579, 3.7151, 3.7214], [-6.5495, 1.6242, 5.5529], [-6.6039, 5.7767, 5.5979], [-0.0145, 11.1121, -0.012], [0.0301, 9.0191, 1.8683], [-6.6216, 5.7717, -5.606], [-6.5998, -0.016, 0.0325], [-4.9289, 1.9662, -0.0007], [1.6475, 5.4024, 7.4556], [-1.9313, -0.0009, 1.734], [-6.5085, -0.0187, 3.6417], [-4.917, 1.8799, 3.6936], [-4.9205, -1.8686, 3.6482], [-4.7441, 0.0014, 5.542], [-1.855, -0.0056, 5.5572], [-3.2983, 3.7122, -3.7262], [-8.1815, -1.8348, 3.6796], [-1.6649, 1.8517, 11.1967], [-8.0389, -3.6975, 5.5571], [-5.1194, -3.7352, 5.572], [-3.2617, 3.7417, -0.0282], [-1.6135, 5.5654, -0.0186], [-1.6731, 1.838, -0.0118], [-1.4388, 3.7423, 1.8659], [1.4661, 3.6771, 1.8586], [-3.2819, 3.7338, 3.7395], [-1.62, 5.5606, 3.741], [-1.668, 1.8513, 3.7149], [-1.4719, 3.6945, 5.6013], [1.467, 3.6446, 5.5957], [-3.2931, 3.705, 7.4566], [-1.6222, 5.5589, 7.4915], [-1.6665, 1.8386, 7.4515], [-1.5255, 3.687, 9.3237], [1.5119, 3.6383, 9.308], [0.0383, 7.3923, -0.0177], [-4.9345, 1.8599, 7.4439], [-4.931, -1.8702, 7.4387], [-4.7395, -0.0067, 9.3454], [-1.8563, -0.0041, 9.3397], [0.0366, 7.3926, 3.7569], [1.6511, 9.2556, 3.7591], [1.6554, 5.5341, 3.7626], [1.8722, 7.3973, 5.7681], [4.7161, 7.3965, 5.7024], [-3.2832, -3.7459, 3.7299], [-1.666, -1.8607, 3.7145], [-1.6166, 9.2284, 3.7391], [-8.0634, 3.6996, -1.8698], [-5.0986, 3.7406, -1.8708], [-3.2965, -3.7108, 7.4482], [-1.68, -1.845, 7.4458], [-8.2237, 1.8471, 0.0001], [-8.0694, 3.7066, 1.8655], [-5.1043, 3.7387, 1.8608], [-0.0089, -0.0018, 0.0017], [-4.928, -5.5706, 7.4611], [-4.9371, 5.5594, 7.4619], [-11.3647, -0.0036, 1.8641], [-8.3154, -0.0496, 1.8694], [-0.0416, -0.0024, 3.7072], [1.6305, 1.8212, 3.7111], [-4.9526, 5.567, -3.7419], [-4.7731, 7.3934, -1.877], [-1.7815, 7.399, -1.8792], [-0.0269, -0.0062, 7.4528], [1.6326, 1.8268, 7.4465], [-4.9333, 5.5653, -0.0108], [-4.7709, 7.398, 1.8567], [-1.7911, 7.3917, 1.8601], [-0.0332, -0.0058, 11.1904], [1.6266, 1.8264, 11.1837], [-4.9385, 5.5666, 3.733], [-4.7631, 7.3927, 5.5958], [-1.8066, 7.4013, 5.5864], [3.2798, 3.6777, 3.7335], [-1.6791, -1.8558, 11.2008], [-8.1964, 1.8338, 3.7094], [-8.0532, 3.688, 5.576], [-5.1051, 3.731, 5.595], [3.3223, 3.6408, 7.4344], [4.9053, 5.5551, 7.4476], [-1.6076, 9.2207, -0.0148], [-1.4385, 11.0446, 1.8679], [1.4661, 11.1109, 1.86]]}}}, "along b": {"the hops in one period of r²SCAN's route, each in some orientation and sense": [8, 8, 7, 4, 1, 2, 6, 6, 2, 1, 4, 7], "limiting hop": {"r²SCAN": 8, "PBEsol": 8, "RPBE": 8}, "migration barrier, eV": {"r²SCAN": 1.28, "PBEsol": 1.4, "RPBE": 1.16, "spread": "0.24 eV, or 19% of their mean size"}, "form 1 isn't on this route, whose barrier from its own lowest form is, in eV": {"r²SCAN": 1.17, "PBEsol": 1.18, "RPBE": 1.05}, "activation energy, with its formation, eV": {"r²SCAN": 3.89, "PBEsol": 3.91, "RPBE": 3.43, "spread": "0.47 eV, or 13% of their mean size"}, "r²SCAN migration volume": 3.3, "rates": {"r²SCAN unstable mode, i THz": 3.4, "r²SCAN Vineyard prefactor from form 1, in the fixed cell, THz": 1.3, "prefactor with thermal expansion, as used, THz": 6.3, "prefactor in a method with another limiting hop or lowest form, from r²SCAN's vibrations of those, with thermal expansion, as used, THz": {"PBEsol": 4.7}, "log10 of the passages over one such saddle each way, per second, over the number of defects in the lowest form": {"100 °C": {"r²SCAN": -4.4, "PBEsol": -6.3, "RPBE": -2.9, "spread": 3.4}, "300 °C": {"r²SCAN": 1.6, "PBEsol": 0.3, "RPBE": 2.6, "spread": 2.3}, "400 °C": {"r²SCAN": 3.2, "PBEsol": 2.2, "RPBE": 4.1, "spread": 1.9}}}, "log10 of the defect's own diffusion coefficient at 300 °C, in cm²/s": {"r²SCAN": -14.0, "PBEsol": -15.0, "RPBE": -12.8}, "limiting saddle, in r²SCAN": {"moving atoms": [{"element": "Al", "off the straight line": 0.11, "neighbours": {"Ni": "2 at 2.28, 2 at 2.43, 1 at 2.55", "Al": "1 at 2.86"}, "Bader charge": 1.8, "Bader volume": 7.7}], "structure": {"elements, in order": "Al47Ni79", "positions": [[-3.2914, -0.0386, 0.0409], [-3.2894, 2.0417, 1.864], [-3.2914, -0.0386, 3.687], [-3.2898, -2.0346, 5.6168], [-3.2848, 2.0752, 5.5964], [-6.4919, -3.715, 3.6628], [0.0086, 1.6353, 13.0515], [-6.5364, -1.6483, 5.5676], [-0.0058, 3.698, -0.0028], [-0.0143, 1.6379, 1.864], [-0.0107, 5.7584, 1.864], [-0.0059, 3.698, 3.7307], [0.0086, 1.6353, 5.5881], [0.0409, 5.7533, 5.6163], [0.0854, 3.6866, 7.521], [-0.0072, 1.6146, 9.3199], [-6.5508, -1.6504, 1.864], [-3.29, 0.0168, 7.4638], [-3.2915, -2.0608, 9.3198], [-3.2917, 2.0525, 9.3198], [3.2872, 7.4184, 3.72], [3.2874, 5.367, 5.567], [-3.2848, 2.0752, -1.8685], [-6.6422, 3.7014, -3.7565], [-0.0209, 9.0423, 5.5775], [-6.6003, 5.7614, -1.8827], [-6.5522, 3.7053, 0.0098], [-6.5487, 1.6395, 1.864], [-6.5473, 5.7781, 1.864], [-9.8548, -0.0209, 0.0122], [-3.2854, 5.3454, 9.3199], [-9.8602, 2.0546, 1.864], [-3.2776, 7.3807, -3.7401], [-3.2824, 5.3271, -1.8739], [-3.2742, 9.4378, -1.8894], [-3.2774, 7.4292, 0.0268], [-3.2812, 5.3654, 1.864], [-4.1594, 10.5355, 1.864], [-3.2774, 7.4292, 3.7012], [-3.2824, 5.327, 5.6019], [-9.8514, 2.0362, -1.8386], [-6.5522, 3.7053, 3.7181], [-6.5981, 1.6407, 5.6063], [-6.6003, 5.7614, 5.6106], [-0.065, 11.103, 0.0286], [-0.043, 9.0707, 1.864], [-6.6235, 5.7334, -5.5919], [-6.5569, -0.0091, -0.0014], [-4.9237, 1.8508, -0.0109], [1.6851, 5.5244, 7.4887], [-4.7849, -0.008, 1.864], [-1.7906, -0.0009, 1.864], [-6.5569, -0.009, 3.7293], [-4.9237, 1.8508, 3.7389], [-4.8922, -1.8772, 3.6952], [-4.7496, 0.0265, 5.5945], [-1.8276, 0.0168, 5.5886], [-3.2926, 3.701, -3.7349], [-8.1895, -1.8728, 3.7146], [-1.6255, 1.8649, 11.1752], [-8.024, -3.7012, 5.5599], [-5.0965, -3.7084, 5.6041], [-3.284, 3.705, -0.0032], [-1.6372, 5.5487, -0.0155], [-1.6498, 1.8501, -0.0053], [-1.4848, 3.701, 1.864], [1.4757, 3.6962, 1.864], [-3.2839, 3.705, 3.7312], [-1.6372, 5.5487, 3.7435], [-1.6499, 1.8501, 3.7333], [-1.4468, 3.7004, 5.624], [1.4807, 3.6931, 5.5798], [-3.2927, 3.7009, 7.4629], [-1.6123, 5.5287, 7.4693], [-1.6254, 1.8649, 7.4645], [-1.4925, 3.6941, 9.3199], [-0.0018, 7.4032, -0.0033], [-4.9505, 1.869, 7.4688], [-4.9359, -1.8462, 7.4645], [-4.7858, 0.0121, 9.3198], [-1.8083, -0.009, 9.3199], [-0.0018, 7.4032, 3.7313], [1.6267, 9.2705, 3.715], [1.6413, 5.5554, 3.7193], [1.8276, 7.428, 5.5894], [4.7496, 7.4184, 5.5952], [-3.2308, -3.6941, 3.8643], [-1.678, -1.8497, 3.7185], [-1.6754, 9.2502, 3.7111], [-8.0341, 3.7025, -1.8218], [-5.1205, 3.7035, -1.8864], [-3.2834, -3.7038, 7.4602], [-1.6371, -1.8448, 7.4691], [-8.2054, 1.8408, 0.0146], [-8.0445, 3.7029, 1.864], [-5.076, 3.7081, 1.864], [-0.0058, -0.0052, 0.0041], [-4.9304, -5.5623, 7.4662], [-4.9488, 5.5353, 7.4708], [-11.3614, -0.0154, 1.864], [-8.3629, -0.005, 1.864], [-0.0058, -0.0052, 3.7238], [1.6468, 1.8392, 3.7176], [-4.9488, 5.5353, -3.7429], [-4.7529, 7.3756, -1.8791], [-1.8096, 7.3755, -1.8684], [0.0027, -0.0018, 7.4398], [1.6591, 1.8266, 7.4227], [-4.9221, 5.5618, -0.0094], [-4.7674, 7.4385, 1.864], [-1.7817, 7.3921, 1.864], [0.0027, -0.0018, 11.1999], [1.6591, 1.8266, 11.217], [-4.9221, 5.5618, 3.7373], [-4.7529, 7.3756, 5.607], [-1.8096, 7.3755, 5.5964], [3.2938, 3.6978, 3.7237], [-1.6371, -1.8448, 11.1706], [-8.2055, 1.8408, 3.7133], [-8.0341, 3.7024, 5.5498], [-5.1205, 3.7035, 5.6143], [3.3464, 3.7074, 7.3195], [4.8992, 5.5519, 7.4654], [-1.6754, 9.2502, 0.0168], [-1.6738, 11.117, 1.864], [1.4844, 11.1044, 1.864]]}}}, "along c": {"the hops in one period of r²SCAN's route, each in some orientation and sense": [5, 5, 3, 3], "limiting hop": {"r²SCAN": 5, "PBEsol": 5, "RPBE": 5}, "migration barrier, eV": {"r²SCAN": 1.14, "PBEsol": 1.16, "RPBE": 1.01, "spread": "0.15 eV, or 14% of their mean size"}, "form 1 isn't on this route, whose barrier from its own lowest form is, in eV": {"r²SCAN": 1.03, "PBEsol": 0.94, "RPBE": 0.9}, "activation energy, with its formation, eV": {"r²SCAN": 3.75, "PBEsol": 3.66, "RPBE": 3.28, "spread": "0.47 eV, or 13% of their mean size"}, "r²SCAN migration volume": 1.8, "rates": {"r²SCAN unstable mode, i THz": 4.8, "r²SCAN Vineyard prefactor from form 1, in the fixed cell, THz": 9.6, "prefactor with thermal expansion, as used, THz": 22.0, "prefactor in a method with another limiting hop or lowest form, from r²SCAN's vibrations of those, with thermal expansion, as used, THz": {"PBEsol": 17.0}, "log10 of the passages over one such saddle each way, per second, over the number of defects in the lowest form": {"100 °C": {"r²SCAN": -2.1, "PBEsol": -2.5, "RPBE": -0.3, "spread": 2.2}, "300 °C": {"r²SCAN": 3.3, "PBEsol": 3.0, "RPBE": 4.5, "spread": 1.5}, "400 °C": {"r²SCAN": 4.8, "PBEsol": 4.5, "RPBE": 5.8, "spread": 1.3}}}, "log10 of the defect's own diffusion coefficient at 300 °C, in cm²/s": {"r²SCAN": -12.5, "PBEsol": -12.6, "RPBE": -11.2}, "limiting saddle, in r²SCAN": {"moving atoms": [{"element": "Al", "off the straight line": 0.27, "neighbours": {"Ni": "1 at 2.20, 1 at 2.29, 1 at 2.44, 1 at 2.88", "Al": "1 at 2.76"}}], "structure": {"elements, in order": "Al47Ni79", "positions": [[2.9061, 6.4536, 8.5016], [-3.313, 2.006, 1.8207], [-3.3887, -0.0231, 3.6286], [-3.2923, -2.0672, 5.5797], [-3.3024, 2.0567, 5.5903], [-6.553, -3.7026, 3.7121], [-0.0075, 1.6181, 13.0612], [-6.5527, -1.6525, 5.5854], [-0.0198, 3.6706, 0.0043], [0.0199, 1.6507, 1.8573], [0.0055, 5.7534, 1.8663], [-0.021, 3.676, 3.7048], [-0.0209, 1.6103, 5.5716], [-0.0648, 5.769, 5.5072], [-0.0658, 3.6088, 7.4574], [0.0061, 1.644, 9.3257], [-6.4835, -1.5905, 1.8574], [-3.2974, -0.0221, 7.4553], [-3.2742, -2.066, 9.3287], [-3.2821, 2.0454, 9.3352], [3.2811, 7.3927, 3.7884], [3.2736, 5.3648, 5.6588], [-3.2905, 2.0289, -1.8354], [-6.5997, 3.7226, -3.7525], [0.0123, 9.0391, 5.5766], [-6.6012, 5.7725, -1.8969], [-6.544, 3.6789, -0.006], [-6.4592, 1.5768, 1.863], [-6.5774, 5.7561, 1.8687], [-9.8307, -0.004, 0.0063], [-3.2599, 5.3571, 9.3173], [-9.8402, 2.0638, 1.8715], [-3.2542, 7.41, -3.7242], [-3.2695, 5.3415, -1.8643], [-3.2686, 9.487, -1.8541], [-3.2892, 7.4003, -0.0025], [-3.3071, 5.3387, 1.8434], [-3.3001, 9.4671, 1.8583], [-3.2956, 7.4068, 3.7114], [-3.2686, 5.3424, 5.6001], [-9.8508, 2.0785, -1.8727], [-6.5722, 3.7135, 3.7403], [-6.5706, 1.6568, 5.616], [-6.5834, 5.7917, 5.6115], [-0.0165, 11.1218, 0.0341], [-0.0097, 9.0688, 1.8617], [-6.5631, 5.7677, -5.5819], [-6.5689, 0.0101, -0.0208], [-4.9148, 1.8248, -0.0276], [1.3954, 5.4, 7.29], [-1.7612, 0.0286, 1.8593], [-6.5374, 0.0005, 3.747], [-4.9305, 1.8904, 3.7665], [-4.9015, -1.8854, 3.7067], [-4.7579, 0.0018, 5.5777], [-1.8567, -0.0065, 5.5456], [-3.2747, 3.7025, -3.7175], [-8.1906, -1.8458, 3.7191], [-1.6444, 1.8429, 11.1999], [-8.0459, -3.7116, 5.5826], [-5.1048, -3.7269, 5.6085], [-3.2917, 3.6842, -0.0118], [-1.6344, 5.5462, -0.0009], [-1.6688, 1.8118, 0.0116], [-1.5068, 3.6902, 1.8564], [1.4892, 3.6957, 1.8623], [-3.2954, 3.6995, 3.721], [-1.6674, 5.5493, 3.6948], [-1.6845, 1.8262, 3.7031], [-1.4898, 3.6735, 5.5654], [1.4495, 3.6443, 5.5523], [-3.2706, 3.706, 7.4604], [-1.5907, 5.5434, 7.4612], [-1.675, 1.8157, 7.4565], [-1.492, 3.693, 9.3395], [1.538, 3.7709, 9.2922], [0.0062, 7.408, 0.0058], [-4.924, 1.8617, 7.4717], [-4.9396, -1.8622, 7.4603], [-4.7595, -0.002, 9.3405], [-1.823, -0.0089, 9.3404], [0.0096, 7.409, 3.713], [1.6469, 9.2604, 3.7325], [1.6529, 5.534, 3.7402], [1.8325, 7.3797, 5.6994], [4.7258, 7.3985, 5.7032], [-3.2906, -3.6884, 3.7103], [-1.7009, -1.8345, 3.6799], [-1.6448, 9.2618, 3.7151], [-8.0401, 3.7044, -1.866], [-5.0991, 3.7221, -1.8972], [-3.2706, -3.6974, 7.4576], [-1.6283, -1.8534, 7.4506], [-8.1994, 1.8518, 0.0076], [-8.0281, 3.6921, 1.8627], [-5.0914, 3.6746, 1.8708], [0.0381, 0.0142, 0.0161], [-4.8983, -5.5524, 7.4613], [-4.9207, 5.5588, 7.4708], [-11.3145, 0.0056, 1.8686], [-8.3249, 0.0068, 1.8694], [0.0095, 0.0018, 3.7151], [1.6601, 1.8397, 3.72], [-4.9082, 5.5618, -3.7346], [-4.7572, 7.4014, -1.8729], [-1.7994, 7.4038, -1.8475], [-0.0064, 0.0027, 7.45], [1.6604, 1.8584, 7.4486], [-4.9425, 5.55, -0.014], [-4.7759, 7.4024, 1.8551], [-1.8064, 7.4049, 1.8542], [-0.0079, -0.0015, 11.1914], [1.6442, 1.855, 11.1817], [-4.9277, 5.5545, 3.7347], [-4.741, 7.4052, 5.597], [-1.8298, 7.4189, 5.5668], [3.3053, 3.6992, 3.74], [-1.6523, -1.8463, 11.2089], [-8.1803, 1.8506, 3.7262], [-8.045, 3.7278, 5.6097], [-5.1061, 3.7364, 5.6275], [3.2759, 3.7864, 7.4872], [4.9574, 5.5925, 7.4964], [-1.6645, 9.2766, 0.0101], [-1.563, 11.1666, 1.8681], [1.5138, 11.111, 1.872]]}}}}, "for reference, copper's vacancy, calculated alike": {"migration barrier, eV": {"r²SCAN": 0.81, "PBEsol": 0.82, "RPBE": 0.69}, "activation energy, with its formation, eV": {"r²SCAN": 1.96, "PBEsol": 2.07, "RPBE": 1.68}}, "doubts": ["Some of these results are doubtful; see the notes after them."], "notes_on_the_results": {"doubts": ["The potential's search left paths untried or unsettled that might be lower."]}, "run_times": ["r²SCAN relaxation of the crystal, and its stresses in each functional, in our DFT code (8 atoms): 132 s on 16 vCPUs (AMD EPYC).", "r²SCAN relaxation in our DFT code (128 atoms): 7 s on one H200.", "r²SCAN single point, with a search for lower electronic states, in our DFT code (128 atoms): 25 s on one H200.", "PBEsol single point, with a search for lower electronic states, in our DFT code (128 atoms): 14 s on one H200.", "RPBE single point, with a search for lower electronic states, in our DFT code (128 atoms): 18 s on one H200.", "r²SCAN vibrations in our DFT code, 2 runs (128 atoms): 17 to 18 s each on one H200.", "search for forms and paths on a learned potential (126 atoms): 6,739 s on 16 vCPUs (AMD EPYC).", "r²SCAN single points on proposed structures in our DFT code, 8 runs (126 atoms): 234 to 980 s each on 16 vCPUs (AMD EPYC, Intel Xeon).", "r²SCAN relaxation in our DFT code, 12 runs (126 atoms): 55 to 414 s each on 16 vCPUs (AMD EPYC, Intel Xeon).", "r²SCAN climbing-image elastic band in our DFT code, 7 runs (126 atoms): 468 to 2,731 s each on 16 vCPUs (AMD EPYC, Intel Xeon, Intel Xeon 6975P-C).", "r²SCAN relaxation in our DFT code, 2 runs (126 atoms): 9 to 14 s each on one H100.", "r²SCAN climbing-image elastic band in our DFT code, 4 runs (126 atoms): 27 to 28 s each on one H100.", "r²SCAN single point, with a search for lower electronic states, in our DFT code, 23 runs (126 atoms): 454 to 1,591 s each on 16 vCPUs (AMD EPYC, AMD EPYC 9755, AMD EPYC 9R45, Intel Xeon, Intel Xeon 6975P-C, Intel Xeon Platinum 8488C).", "PBEsol single point, with a search for lower electronic states, in our DFT code, 23 runs (126 atoms): 159 to 723 s each on 16 vCPUs (AMD EPYC, AMD EPYC 9755, Intel Xeon, Intel Xeon 6975P-C, Intel Xeon Platinum 8488C).", "RPBE single point, with a search for lower electronic states, in our DFT code, 23 runs (126 atoms): 165 to 750 s each on 16 vCPUs (AMD EPYC, AMD EPYC 9755, Intel Xeon, Intel Xeon 6975P-C, Intel Xeon Platinum 8488C).", "r²SCAN vibrations, for some of the atoms, in our DFT code, 8 runs (126 atoms): 131 to 149 s each on one H100.", "r²SCAN vibrations, for some of the atoms, in our DFT code, 21 runs (126 atoms): 3,737 to 12,692 s each on 16 vCPUs (AMD EPYC, AMD EPYC 9755, AMD EPYC 9R45, Intel Xeon, Intel Xeon 6975P-C, Intel Xeon Platinum 8488C)."]}